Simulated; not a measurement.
{"title": "Na dissolved in Ta₅N₆", "series": ["Guests in Ta₅N₆, between the sites", "Guests in Ta₅N₆, on the Ta site", "Na in conducting nitrides, between the sites", "Na in conducting nitrides, on a metal's site"], "method": "Plane-wave PAW DFT in our DFT code, in a neutral periodic cell of the ideal crystal, of fixed size, at 0 K, with no zero-point energy or spin–orbit coupling. The learned potentials PET-MAD-S 1.6 and PET-OMat-S 1.0 proposed starting structures, and give none of the values. r²SCAN relaxed them with quicker settings: a 2×2×1 k-mesh, a smearing of 0.2 eV, coarser grids, larger cores for a host's late metals, and plane waves that fade out around 390 eV. r²SCAN's energies are single points at those structures, on a 7×7×3 mesh (interpolated from a coarser one) with that cutoff at 510 eV and a search for lower electronic and magnetic states, and are extrapolated from a smearing of 0.1 eV to none. PBEsol, RPBE and optB86b-vdW gave single points on the coarse mesh, with spin only where r²SCAN has moments and with those structures stretched to each one's own lattice, and take r²SCAN's correction for the mesh. Tantalum has 13 valence electrons.", "definitions": "A solution energy is that of putting one guest atom in the crystal, and is positive where that costs energy. The guest comes from body-centred cubic Na. A removed host atom joins its own pure element (body-centred cubic Ta; N₂ gas), so energies for different sites aren't for one equilibrium. A relaxation volume is by how much the defect would swell the crystal at a fixed shape (which the bulk modulus also assumes), from the cell's pressure. The strain energy is roughly what that swelling would take off the solution energy, and hasn't been taken off.", "known_errors": "These solution energies haven't been checked against measurements. In tests, a final mesh 1.6 times as dense moved 9 solution energies by 0.03 eV on average (0.9% of their size, and 0.06 eV at most). Cells of twice the size moved 15 solution energies by 0.05 eV on average (1.4% of their size, and 0.19 eV at most). VASP in our DFT code's place moved 9 solution energies by 0.01 eV on average (0.3% of their size, and 0.03 eV at most).", "host": {"name": "Ta₅N₆", "structure": "Nb₅N₆ type, with ordered metal vacancies", "space_group": "P6_3/mcm (193)", "r²SCAN lattice constants, Å": [5.186, 5.186, 10.42], "r²SCAN bulk modulus, GPa": 306, "supercell": "176 sites, at least 10.37 Å from their images", "formation energy, eV per atom": {"r²SCAN": -1.3, "PBEsol": -1.31, "RPBE": -0.93, "optB86b-vdW": -1.3}, "r²SCAN mean Bader charges, e": {"Ta": 2.05, "N": -1.71}}, "sites": {"on the Ta site": {"solution energy, eV": {"against pure Ta": {"r²SCAN": -0.21, "PBEsol": 0.67, "RPBE": 0.15, "optB86b-vdW": 0.33}}, "agreement": "r²SCAN, PBEsol, RPBE and optB86b-vdW put it from -0.21 to 0.67 eV, a spread of 419% of r²SCAN's value, and differ on its sign.", "in r²SCAN": {"guest's nearest atoms' distances, Å": {"N": [2.21, 2.21, 2.21, 2.21, 2.21, 2.21], "Ta": [2.85, 2.85, 2.85]}, "guest's Bader charge, e": 0.82, "guest's Bader volume, Å³": 5.8, "guest's moment, μB": 0.0, "relaxation volume, Å³": 0.8, "those distances in the perfect crystal, Å": {"N": [2.13, 2.13, 2.13, 2.13, 2.13, 2.13]}, "guest's distance from the site, Å": 0.0, "largest move of a host atom, Å": 0.15, "strain energy of the fixed cell, eV": 0.0, "atoms around the guest (x y z from it, Å)": "N 0.94 1.49 -1.32; N -0.82 -1.56 1.32; N -1.77 0.07 -1.32; N -0.94 1.50 1.32; N 0.82 -1.57 -1.32; N 1.77 0.07 1.32; Ta 0.00 -2.85 0.00; Ta 2.47 1.42 0.00; Ta -2.47 1.42 0.00; Ta -0.92 -1.48 -2.60; Ta -0.82 1.54 -2.60; Ta 1.75 -0.06 -2.60; Ta -1.75 -0.06 2.60; Ta 0.82 1.54 2.60; Ta 0.92 -1.48 2.60", "each Wyckoff site's energy over the lowest, with the quicker settings, eV": [["4d", 0.0], ["6g", 1.89]]}}, "added, as an interstitial": {"solution energy, eV": {"r²SCAN": 0.36, "PBEsol": 0.51, "RPBE": 0.9, "optB86b-vdW": 0.37}, "agreement": "r²SCAN, PBEsol, RPBE and optB86b-vdW put it from 0.36 to 0.90 eV, a spread of 150% of r²SCAN's value.", "in r²SCAN": {"form": "The guest lies off the sites, 2.18 Å from the nearest.", "guest's nearest atoms' distances, Å": {"N": [2.21, 2.21, 2.22, 2.22, 2.22, 2.22]}, "guest's Bader charge, e": 0.82, "guest's Bader volume, Å³": 5.8, "guest's moment, μB": 0.0, "relaxation volume, Å³": 5.8, "atoms around the guest (x y z from it, Å)": "N -0.90 -1.56 1.27; N 0.90 1.56 -1.27; N -1.81 -0.01 -1.28; N 0.90 -1.58 -1.28; N 1.81 0.01 1.28; N -0.90 1.58 1.28; Ta 2.66 1.53 0.00; Ta 0.00 -3.07 0.00; Ta 0.00 3.07 0.00; Ta -2.66 -1.53 0.00; Ta -2.70 1.56 0.00; Ta 2.70 -1.56 0.00; Ta 0.85 -1.45 2.64; Ta -1.68 0.01 2.64; Ta -0.85 1.45 -2.64; Ta 1.68 -0.01 -2.64; Ta -0.85 -1.47 -2.64; Ta 0.85 1.47 2.64", "strain energy of the fixed cell, eV": 0.02}}}, "notes_on_the_results": {"doubts": ["In r²SCAN this ideal crystal would gain by forming vacancies at any chemical potentials, so a real one probably differs from it, and nothing is given for an equilibrium."]}, "run_times": ["r²SCAN relaxation of the perfect supercell, in our DFT code (176 atoms): 78 s on 16 vCPUs (AMD EPYC).", "r²SCAN single points at the full cutoff, on the fine mesh with a search for lower electronic states, and on the coarse mesh, in our DFT code (176 atoms): 936 s on 32 vCPUs (Intel Xeon).", "single points in PBEsol, RPBE, optB86b-vdW, in our DFT code (176 atoms): 136 s on 8 vCPUs (AMD EPYC).", "relaxations of a reference crystal or molecule in each functional, in our DFT code, 8 runs (1 to 22 atoms): 5 to 45 s each on 8 vCPUs (AMD EPYC).", "a search for single sites' forms with the learned potential PET-MAD-S 1.6, which only proposes structures (176 atoms): 132 s on 4 vCPUs (Intel Xeon).", "r²SCAN relaxations of one site, in our DFT code (176 atoms): 207 s on 8 vCPUs (AMD EPYC 9755).", "r²SCAN single points at the full cutoff, on the fine mesh with a search for lower electronic states, and on the coarse mesh, in our DFT code, 4 runs (176 to 177 atoms): 45 to 49 s each on one H100.", "single points in PBEsol, RPBE, optB86b-vdW, in our DFT code, 2 runs (176 to 177 atoms): 18 to 20 s each on one H100.", "a search for forms and paths with the learned potential PET-MAD-S 1.6, which only proposes structures (177 atoms): 1,969 s on 8 vCPUs (Intel Xeon).", "a stretch of the search for the lowest path, which is many r²SCAN relaxations and elastic bands, in our DFT code, 2 runs (177 atoms): 204 to 211 s each on one H100.", "a search for forms and paths with the learned potential PET-OMat-S 1.0, which only proposes structures (177 atoms): 3,411 s on 8 vCPUs (AMD EPYC)."]}